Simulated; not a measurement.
{"series": "Thermal ALD on γ-TiAl(110) from TiF4", "what_changes": "the co-reactant", "about": "These values are gathered from the members' own records, and the series may have further members that aren't given here. A pair of members is compared in the methods that have both. The methods disagree on it if two put it in opposite orders, each by more than any stated margin, and it's otherwise too close to tell if one is within that margin. Signs are counted likewise. A percentage is null where the mean size is within the margin. Agreement between methods doesn't show that they're right.", "quantities": [{"quantity": "the width of the film's window of self-limited growth up to 400 °C, in K (25 for each temperature in it)", "methods_and_checks": ["Our own mean-field simulations of thermal ALD on one face of the film, every 25 °C from 50 to 650 °C, with rate constants from plane-wave DFT: rev-vdW-DF2's structures and vibrations, and each functional's single points. Doses are 10 Pa of the precursor for 2 s and 100 Pa of each co-reactant for 10 s. optB88-vdW is close kin to rev-vdW-DF2, and RPBE has no dispersion, which can give a molecule a false barrier to landing. The model has only the film's own surface and buries free carbon only where a quantity says so, so it can miss the decomposition that ends a real window. It assumes that by-products never return, so that an uphill cycle can run, that a dose of Si or B limits itself, and that just one layer of a compound film can react in a cycle, and mixes freely. It also assumes that H and a co-reactant's own species don't crowd the precursor's, though in DFT's layers they do. Many windows rest on that, so a note gives rev-vdW-DF2's value with shared crowding where it differs. Each cycle has its own list of steps, whose choice can change a carbon-bearing precursor's growth hundreds of times, and decide whether there is any. A full layer can jam, since a step's products need their whole size in it, which can give a false lack of growth. Growth can be very sensitive to those sizes: making one residue 7% smaller cut one cycle's a hundredfold, and giving fragments that differ only in H their own sizes, in place of one, moved some onsets by over 200 K, in several functionals alike. Growth counts as the film's where it's near its composition, the precursor doesn't go on depositing with its residues, and no one foreign solid stays favoured, with over one atom a nm² of its foreign elements on the face, through all the doses (in unlimited growth, the precursor's) of the last cycle, or of most of the last ones where they swing. One usually is after some dose, so a real film may be impure. Growth doesn't count as self-limited where a longer dose of the precursor, or of a co-reactant with Al or Zn, was found to raise the deposit steeply, to several layers. All four functionals put every checked deposition from a halide, a carbonyl or RuO4 too far uphill, by about half of its enthalpy's mean size, so a lack of growth, or etching, may be false even where they agree. This model missed our pass mark against published processes (70% of each outcome right, and temperatures within 50 K, better than guessing their median and 75% in order). So did an earlier version, whose cases guided its changes. It ran at its own doses, on flat faces, and is fitted to no case, but wasn't built blind to any. Growth counted, self-limited or not, at any temperature that the paper tried, unless one foreign solid stayed favoured. The figures are rev-vdW-DF2's. Its new cases are too few for a pass. Of 6 processes that grew the metal, it grew it in 3, but all of those are just old cases with one more dose. In 6 that grew an oxide or a nitride, it grew no metal, but nothing else either. For 7 precursors, its temperatures of decomposition were a mean 219 K from the published ones (42% of the absolute temperature; +162 K with its sign), or 120 K (23%; +40 K) if their carbon can become graphite, against 85 K for guessing their median. Many of the published ones are only upper bounds, and one is disputed. On the old cases, which are no test of the changes, it grew the metal in 19 of the 24 that did (RPBE in 4, and rev-vdW-DF2 in 2 if every adsorbate crowds every other), and wrongly in 3 of the 11 that didn't. It was off by 78 K (16%; +58 K) in 18 lowest reported temperatures of growth, against 47 K for guessing, and by 267 K (50%; +255 K) in 8 of decomposition, or 126 K (24%; +37 K) with graphite, against 86 K. Temperatures outside 50 to 650 °C count as those ends, and without graphite 9 of the 15 precursors didn't decompose below 650 °C. Most of the processes that grew the metal burn the ligands of Ru, Rh or Ir, and none confirms the model's growth from a chloride, or of a silicide or an aluminide. The model also missed our pass mark on published processes for Co, Cu, Ni, Pt, W and four nitrides, with no silicide or aluminide among them. They were listed beforehand, but the model was then changed after runs on closely related cycles, and a few weren't calculated. In rev-vdW-DF2 it grew the metal in 13 of 15 that did (7 if every adsorbate crowds every other, and 4 in RPBE), though two of those were only a Cu precursor's own decomposition. The count stayed at 13 until more of nitrogen's steps were added, which made it 14, but that came after these results had been seen, so the gain is no test. It grew the metal in just 2 of 12 more that had been set aside as poorer tests. It grew a conducting nitride in 2 of 10 that did, and only from 450 °C. Of 28 that gave an oxide, another nitride or nothing, it wrongly grew the conductor in 11 (4 with that crowding), and nothing in 14. With O₂ or O₃ as the only co-reactant, all 12 processes of Co, Cu, Ni and W really gave oxides, but it gave the metal in 7. It was off by a mean 122 K (23% of the absolute temperature; +89 K with its sign) in 11 lowest reported temperatures of growth, most of all on the nitrides, against 79 K for guessing their median. In 11 temperatures of decomposition, many only bounds and none on Cu or Ni, it was off by 264 K (51%; +264 K), or 135 K (26%; +84 K) with graphite, against 66 K. Those figures count as 650 °C the 2 that didn't grow below that, and the 7 that didn't decompose (1 with graphite)."], "members": [{"member": "Al(C2H5)3", "note": "AlF or AlF3 or TiF3 leaves as fast as its vapour pressure in the model allows at 275 to 300 and 375 °C in rev-vdW-DF2; 375 to 450 and 500 to 600 °C in r²SCAN+rVV10; 325 to 400 °C in optB88-vdW. That rate is an upper bound, and the pressure can be several powers of ten off, so any etching, onset or end of growth there is unsure. Up to 400 °C the film is etched as TiF3 in only some functionals (250 to 400 °C in RPBE), so that may be their error. At 250 °C that gas's vapour pressure is about 1e-7 Pa in rev-vdW-DF2, 1e-10 Pa in r²SCAN+rVV10, 1e-9 Pa in optB88-vdW and 1e1 Pa in RPBE. Near or below the simulated amounts of C*, DFT's layers rebuild the face or react, so their saturation is unsure, and a real face may go on reacting.", "rev-vdW-DF2": 0.0, "r²SCAN+rVV10": 0.0, "optB88-vdW": 0.0, "RPBE": 0.0}, {"member": "Al(CH3)2Cl and then H2", "note": "AlF or AlF3 or TiF3 leaves as fast as its vapour pressure in the model allows at 275 to 375 °C in rev-vdW-DF2; 375 to 625 °C in r²SCAN+rVV10; 300 to 425 °C in optB88-vdW. That rate is an upper bound, and the pressure can be several powers of ten off, so any etching, onset or end of growth there is unsure. Up to 400 °C the film is etched as TiCl4 in only some functionals (200 to 250 °C in rev-vdW-DF2; 175 to 250 °C in optB88-vdW; 175 and 225 °C in RPBE), so that may be their error. Up to 400 °C the film is etched as TiF3 in only some functionals (350 to 400 °C in RPBE), so that may be their error. At 350 °C that gas's vapour pressure is about 1e-3 Pa in rev-vdW-DF2, 1e-6 Pa in r²SCAN+rVV10, 1e-5 Pa in optB88-vdW and 1e4 Pa in RPBE. In rev-vdW-DF2 at 400 °C a dose converts or removes nearly all of the main solid in the one layer within reach, so with a deeper reach it might go on. Near or below the simulated amounts of C*, DFT's layers rebuild the face or react, so their saturation is unsure, and a real face may go on reacting.", "rev-vdW-DF2": 0.0, "r²SCAN+rVV10": 0.0, "optB88-vdW": 0.0, "RPBE": 0.0}, {"member": "Al(CH3)3", "note": "AlF or AlF3 or TiF3 leaves as fast as its vapour pressure in the model allows at 275 to 375 °C in rev-vdW-DF2; 375 to 575 °C in r²SCAN+rVV10; 325 to 400 °C in optB88-vdW. That rate is an upper bound, and the pressure can be several powers of ten off, so any etching, onset or end of growth there is unsure. At 400 °C in optB88-vdW the cycles don't settle, but swing, and their mean is given. Such swings need the model's uniform layer, and may not be real. Up to 400 °C the film is etched as TiF3 in only some functionals (300 to 400 °C in RPBE), so that may be their error. At 300 °C that gas's vapour pressure is about 1e-5 Pa in rev-vdW-DF2, 1e-8 Pa in r²SCAN+rVV10, 1e-6 Pa in optB88-vdW and 1e3 Pa in RPBE. Near or below the simulated amounts of C*, DFT's layers rebuild the face or react, so their saturation is unsure, and a real face may go on reacting.", "rev-vdW-DF2": 0.0, "r²SCAN+rVV10": 0.0, "optB88-vdW": 0.0, "RPBE": 0.0}, {"member": "Al(CH3)3 and then H2", "note": "AlF or AlF3 or TiF3 leaves as fast as its vapour pressure in the model allows at 275 to 375 °C in rev-vdW-DF2; 375 to 625 °C in r²SCAN+rVV10; 325 to 400 °C in optB88-vdW. That rate is an upper bound, and the pressure can be several powers of ten off, so any etching, onset or end of growth there is unsure. Up to 400 °C the film is etched as TiF3 in only some functionals (275 to 400 °C in RPBE), so that may be their error. At 275 °C that gas's vapour pressure is about 1e-6 Pa in rev-vdW-DF2, 1e-9 Pa in r²SCAN+rVV10, 1e-7 Pa in optB88-vdW and 1e2 Pa in RPBE. Near or below the simulated amounts of C*, DFT's layers rebuild the face or react, so their saturation is unsure, and a real face may go on reacting.", "rev-vdW-DF2": 0.0, "r²SCAN+rVV10": 0.0, "optB88-vdW": 0.0, "RPBE": 0.0}, {"member": "Al(CH3CH(CH2)CH3)3", "note": "AlF or AlF3 or TiF3 leaves as fast as its vapour pressure in the model allows at 275 to 325 and 375 °C in rev-vdW-DF2; 375 to 600 °C in r²SCAN+rVV10; 325 to 400 °C in optB88-vdW. That rate is an upper bound, and the pressure can be several powers of ten off, so any etching, onset or end of growth there is unsure. Up to 400 °C the film is etched as TiF3 in only some functionals (250 to 400 °C in RPBE), so that may be their error. At 250 °C that gas's vapour pressure is about 1e-7 Pa in rev-vdW-DF2, 1e-10 Pa in r²SCAN+rVV10, 1e-9 Pa in optB88-vdW and 1e1 Pa in RPBE. Near or below the simulated amounts of C*, DFT's layers rebuild the face or react, so their saturation is unsure, and a real face may go on reacting.", "rev-vdW-DF2": 0.0, "r²SCAN+rVV10": 0.0, "optB88-vdW": 0.0, "RPBE": 0.0}, {"member": "Al(N(CH3)2)3 and then H2", "note": "AlF or AlF3 or TiF3 leaves as fast as its vapour pressure in the model allows at 275 to 300 and 375 to 425 °C in rev-vdW-DF2; 375 to 450 and 500 to 575 °C in r²SCAN+rVV10; 325 to 350 and 450 to 475 °C in optB88-vdW. That rate is an upper bound, and the pressure can be several powers of ten off, so any etching, onset or end of growth there is unsure. Up to 400 °C the film is etched as TiF3 in only some functionals (225 to 400 °C in RPBE), so that may be their error. At 225 °C that gas's vapour pressure is about 1e-8 Pa in rev-vdW-DF2, 1e-12 Pa in r²SCAN+rVV10, 1e-10 Pa in optB88-vdW and 1e1 Pa in RPBE. Near or below the simulated amounts of C* and N*, DFT's layers rebuild the face or react, so their saturation is unsure, and a real face may go on reacting.", "rev-vdW-DF2": 0.0, "r²SCAN+rVV10": 0.0, "optB88-vdW": 0.0, "RPBE": 0.0}, {"member": "AlCl3 and then H2", "note": "AlCl2F or AlClF2 or AlF or AlF3 or TiF3 leaves as fast as its vapour pressure in the model allows at 125 and 275 to 450 °C in rev-vdW-DF2; 200 and 350 to 625 °C in r²SCAN+rVV10; 150 to 200 and 300 to 475 °C in optB88-vdW; 75 °C in RPBE. That rate is an upper bound, and the pressure can be several powers of ten off, so any etching, onset or end of growth there is unsure. In rev-vdW-DF2 at 325 to 400 °C a dose converts or removes nearly all of the main solid in the one layer within reach, so with a deeper reach it might go on. Near or below the simulated amounts of Cl*, DFT's layers rebuild the face or react, so their saturation is unsure, and a real face may go on reacting.", "rev-vdW-DF2": 0.0, "r²SCAN+rVV10": 0.0, "optB88-vdW": 0.0, "RPBE": 0.0}, {"member": "AlH(CH3)2", "note": "AlF or AlF3 or TiF3 leaves as fast as its vapour pressure in the model allows at 275 to 375 °C in rev-vdW-DF2; 375 to 575 °C in r²SCAN+rVV10; 275 to 425 °C in optB88-vdW. That rate is an upper bound, and the pressure can be several powers of ten off, so any etching, onset or end of growth there is unsure. In rev-vdW-DF2 at 225 to 400 °C a dose converts or removes nearly all of the main solid in the one layer within reach, so with a deeper reach it might go on. Near or below the simulated amounts of C*, DFT's layers rebuild the face or react, so their saturation is unsure, and a real face may go on reacting.", "rev-vdW-DF2": 0.0, "r²SCAN+rVV10": 0.0, "optB88-vdW": 0.0, "RPBE": 0.0}, {"member": "AlH3(N(CH3)3)", "note": "No calculated solid limits how fast AlH3, AlHF2 and AlH2F can leave, so that volatility is assumed. AlF or AlF3 or TiF3 leaves as fast as its vapour pressure in the model allows at 275 to 450 °C in rev-vdW-DF2; 375 to 625 °C in r²SCAN+rVV10; 275 to 475 °C in optB88-vdW; 175 to 200 °C in RPBE. That rate is an upper bound, and the pressure can be several powers of ten off, so any etching, onset or end of growth there is unsure. In rev-vdW-DF2 at 275 to 400 °C a dose converts or removes nearly all of the main solid in the one layer within reach, so with a deeper reach it might go on.", "rev-vdW-DF2": 0.0, "r²SCAN+rVV10": 0.0, "optB88-vdW": 0.0, "RPBE": 0.0}, {"member": "AlI3 and then H2", "note": "AlF or AlF2I or AlF3 or AlFI2 or TiF3 leaves as fast as its vapour pressure in the model allows at 125 and 275 to 450 °C in rev-vdW-DF2; 175 to 200 and 350 to 625 °C in r²SCAN+rVV10; 175 to 225 and 275 to 475 °C in optB88-vdW; 75 °C in RPBE. That rate is an upper bound, and the pressure can be several powers of ten off, so any etching, onset or end of growth there is unsure. In rev-vdW-DF2 at 200 and 350 to 400 °C a dose converts or removes nearly all of the main solid in the one layer within reach, so with a deeper reach it might go on. Near or below the simulated amounts of I*, DFT's layers rebuild the face or react, so their saturation is unsure, and a real face may go on reacting.", "rev-vdW-DF2": 0.0, "r²SCAN+rVV10": 0.0, "optB88-vdW": 0.0, "RPBE": 0.0}], "agreement": {"margin": 25.0, "all methods but RPBE": {"on_each_member's_sign": {"agree": 0, "disagree": 0, "too_close_to_tell": 10}, "on_each_pair's_order": {"agree": 0, "disagree": 0, "too_close_to_tell": 45}}, "all methods": {"on_each_member's_sign": {"agree": 0, "disagree": 0, "too_close_to_tell": 10}, "on_each_pair's_order": {"agree": 0, "disagree": 0, "too_close_to_tell": 45}}, "r²SCAN+rVV10 against rev-vdW-DF2": {"on_each_member's_sign": {"agree": 0, "disagree": 0, "too_close_to_tell": 10}, "on_each_pair's_order": {"agree": 0, "disagree": 0, "too_close_to_tell": 45}, "mean_difference": 0.0, "mean_absolute_difference_as_percent_of_the_mean_size": null, "mean_absolute_difference_in_changes_between_members_as_percent_of_their_mean_size": null}, "optB88-vdW against rev-vdW-DF2": {"on_each_member's_sign": {"agree": 0, "disagree": 0, "too_close_to_tell": 10}, "on_each_pair's_order": {"agree": 0, "disagree": 0, "too_close_to_tell": 45}, "mean_difference": 0.0, "mean_absolute_difference_as_percent_of_the_mean_size": null, "mean_absolute_difference_in_changes_between_members_as_percent_of_their_mean_size": null}, "RPBE against rev-vdW-DF2": {"on_each_member's_sign": {"agree": 0, "disagree": 0, "too_close_to_tell": 10}, "on_each_pair's_order": {"agree": 0, "disagree": 0, "too_close_to_tell": 45}, "mean_difference": 0.0, "mean_absolute_difference_as_percent_of_the_mean_size": null, "mean_absolute_difference_in_changes_between_members_as_percent_of_their_mean_size": null}}}]}